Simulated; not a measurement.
{"material": "amorphous As₃₁Si₁₄Ge₈Se₄₇", "family": "chalcogenide glasses", "design": {"Ge": 8, "As": 31, "Sb": 0, "Si": 14, "Ga": 0, "chalcogens": {"Se": 100}}, "nominal_atomic_percent": {"As": 31, "Si": 14, "Ge": 8, "Se": 47.0}, "method": "One small cell of this glass, which a learned potential quenched from the melt. r²SCAN-D3 in the DFT code relaxed the atoms without spin, in a cell whose volume the potential had set, and HSE06 was run on the result. A gap lies between a cell's highest filled and lowest empty levels at Γ. The gap without tail states leaves about four orbitals per hundred atoms out of each band. The formation energy is from the elements' crystals, with no correction. The quench is many orders of magnitude faster than any real melt's, and the glass has no hydrogen or pores, so a deposited film may be denser or lighter. This composition may crystallise or unmix when it is really melted. In tests r²SCAN-D3 lowered the potential's resting cells by 20 to 75 meV/atom, so the potential's structures are approximate.", "check_against_measurements": "None of these values has been checked against measurements.", "atoms_in_the_cell": {"As": 24, "Ge": 6, "Se": 36, "Si": 11}, "shows_crystalline_order": false, "formation_energy_ev_per_atom": -0.129, "r2scan_gap_ev": 1.091, "r2scan_gap_without_tail_states_ev": 1.751, "hse06_gap_ev": 1.502, "hse06_gap_without_tail_states_ev": 2.223, "relaxation": {"converged": true, "steps": 14, "energy_change_ev": -1.374, "largest_force_left_ev_per_angstrom": 0.047}, "structure_from_the_learned_potential": {"cubic_cell_side_angstrom": 13.27, "positions_angstrom": {"As": [[10.838, 12.34, 10.039], [7.352, 8.989, 5.45], [7.438, 10.696, 2.543], [7.251, 2.647, 7.057], [11.362, 11.794, 2.572], [5.677, 1.141, 5.927], [8.503, 8.184, 12.671], [4.109, 5.031, 0.33], [12.988, 10.88, 4.241], [0.445, 5.392, 2.766], [9.107, 13.193, 13.14], [1.053, 12.988, 4.204], [5.66, 0.134, 9.418], [7.958, 8.351, 3.109], [6.188, 10.987, 4.641], [5.76, 0.129, 1.806], [12.413, 11.202, 11.577], [10.712, 1.053, 11.547], [11.881, 4.095, 1.666], [4.186, 1.404, 7.853], [5.269, 3.609, 8.221], [6.653, 0.348, 12.749], [12.286, 1.773, 2.458], [7.886, 1.046, 8.902]], "Ge": [[12.015, 8.326, 5.788], [1.133, 10.888, 10.133], [3.759, 10.123, 4.653], [12.608, 8.497, 1.812], [11.859, 6.112, 12.325], [13.047, 5.462, 7.565]], "Se": [[0.254, 7.595, 13.12], [8.351, 5.653, 9.66], [8.851, 2.384, 1.292], [1.124, 9.83, 2.618], [10.275, 3.417, 4.796], [1.088, 7.45, 6.397], [3.574, 12.502, 1.307], [3.241, 9.271, 13.068], [2.956, 12.346, 5.449], [6.505, 5.006, 13.172], [12.995, 0.816, 5.982], [0.629, 4.314, 4.978], [6.18, 11.28, 12.267], [2.865, 12.392, 10.844], [8.852, 0.334, 4.548], [12.114, 6.702, 9.959], [9.12, 11.38, 11.368], [5.805, 7.624, 2.354], [5.698, 8.531, 9.966], [9.455, 10.237, 5.717], [3.863, 2.699, 13.119], [10.763, 9.86, 1.309], [6.149, 3.668, 3.123], [11.918, 6.954, 3.511], [1.929, 8.654, 9.925], [12.675, 0.106, 12.599], [4.239, 4.657, 6.282], [9.253, 8.956, 9.023], [9.671, 6.139, 13.235], [3.017, 2.314, 3.442], [4.022, 9.4, 7.041], [7.195, 12.196, 8.023], [12.764, 3.934, 12.712], [10.722, 6.218, 6.717], [3.482, 6.014, 11.483], [0.586, 11.11, 7.818]], "Si": [[4.735, 2.999, 4.791], [9.94, 1.811, 3.149], [3.946, 11.389, 12.613], [12.428, 2.591, 4.675], [6.444, 7.25, 0.164], [10.122, 6.853, 8.852], [4.739, 2.268, 1.924], [7.835, 7.76, 10.389], [9.328, 11.505, 3.793], [1.866, 9.202, 7.719], [4.73, 7.883, 11.955]]}}, "structure_relaxed_by_dft": {"cubic_cell_side_angstrom": 13.27, "positions_angstrom": {"As": [[11.109, 11.887, 10.258], [7.158, 9.008, 5.48], [7.425, 10.735, 2.58], [7.074, 3.243, 6.823], [11.305, 11.68, 2.676], [5.515, 1.527, 5.925], [8.522, 8.147, 12.689], [4.26, 4.927, 0.309], [12.983, 10.745, 4.29], [0.248, 5.477, 2.986], [9.198, 12.538, 13.196], [1.014, 13.038, 4.381], [5.463, 1.147, 9.585], [7.858, 8.345, 3.186], [6.186, 11.152, 4.729], [5.859, 0.06, 1.769], [12.724, 10.878, 11.901], [10.828, 0.588, 11.772], [11.666, 4.046, 1.847], [3.984, 2.057, 7.786], [5.106, 4.27, 7.912], [6.911, 0.232, 12.751], [12.266, 1.728, 2.523], [7.686, 1.941, 8.854]], "Ge": [[12.095, 8.556, 5.75], [1.232, 10.618, 10.16], [3.729, 10.43, 4.54], [12.54, 8.542, 1.82], [11.773, 6.001, 12.444], [0.191, 5.576, 7.362]], "Se": [[0.314, 7.211, 0.202], [8.527, 5.376, 9.874], [8.822, 1.989, 1.295], [1.131, 9.753, 2.623], [10.165, 3.46, 4.772], [1.186, 7.572, 6.016], [3.642, 12.469, 1.138], [3.23, 9.247, 12.824], [2.905, 12.58, 5.638], [6.618, 4.996, 13.016], [12.895, 0.813, 6.112], [0.548, 4.225, 5.091], [6.207, 11.317, 11.959], [3.031, 12.164, 10.5], [9.065, 0.294, 4.791], [12.14, 6.788, 10.251], [9.109, 11.063, 11.154], [5.689, 7.779, 2.242], [5.8, 8.297, 9.915], [9.374, 10.041, 5.696], [4.01, 2.636, 12.99], [10.656, 9.826, 1.262], [6.111, 3.728, 2.942], [11.69, 7.043, 3.579], [2.085, 8.395, 9.695], [12.972, 13.16, 12.686], [4.161, 5.162, 5.868], [9.232, 8.628, 8.892], [9.651, 6.129, 0.199], [2.947, 2.437, 3.231], [4.095, 9.5, 6.852], [6.93, 12.998, 8.369], [12.551, 3.8, 12.874], [10.989, 5.933, 6.939], [3.403, 5.91, 11.544], [0.509, 10.872, 7.848]], "Si": [[4.606, 3.281, 4.621], [9.909, 1.712, 3.186], [4.014, 11.363, 12.428], [12.251, 2.528, 4.734], [6.433, 7.226, 0.158], [10.243, 6.586, 8.982], [4.777, 2.195, 1.843], [7.904, 7.549, 10.427], [9.262, 11.479, 3.888], [2.003, 9.144, 7.56], [4.723, 7.761, 11.882]]}}, "run_times": ["a learned potential's quench at 0.5 K/ps in LAMMPS, 4 melts to a run, 4 runs (400 atoms): 4,941 to 7,589 s each on 4 vCPUs (AMD EPYC, Intel Xeon).", "a learned potential's quench of 6 small cells in LAMMPS (78 atoms): 225 s on 4 vCPUs (AMD EPYC).", "r²SCAN-D3 relaxation, 6 runs (77 to 81 atoms): 93 to 1,005 s each on 16 vCPUs (Intel Xeon).", "r²SCAN-D3 single point, 6 runs (77 to 81 atoms): 15 to 28 s each on 16 vCPUs (Intel Xeon).", "HSE06 single point, 6 runs (77 to 81 atoms): 39 to 87 s each on 16 vCPUs (Intel Xeon)."]}